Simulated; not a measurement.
{"formula": "KAc2I7", "space_group": "Cmmm", "property": "orbital make-up of the electronic states", "method": {"name": "r²SCAN+rVV10, with Löwdin's projections of the states", "program": "our DFT code", "known_error": "In our tests on 61 crystals, our DFT code and VASP agreed within 0.05 eV on a centre and 1 point on a share nine times in ten, but another choice of orbitals often changes a share by 10 to 60% of itself, and typically moves a centre by 0.1 eV, or by 0.3 for an early metal's d and 0.7 for a metal's p."}, "notes": ["Our DFT code projects the states on free atoms' orbitals, made orthogonal by Löwdin's method, and our own script averages over energy, so counts and shares are approximate.", "A shell's centre is the mean energy of the middle 80% of its filled states, over all its element's atoms, and its marks are the means around their 10% and 90% points. Its count includes its share of the bonds, so a formally empty shell has one too.", "Energies are from the valence-band top, and states are counted down to −12 eV, or −17 for K 3p, Ac 6d and I 5p. A shell may have gaps between its marks, so its centre is a mean and needn't be a level. Weight in a distant band can pull a mark far out, and the centre too.", "The shares of the highest filled and the lowest empty state are means over any states that are degenerate with them. Those within 0.3 eV can differ, since a flatter band nearby can outweigh that state.", "The rest of the states lies in shells that aren't named, such as most elements' outer s, or in no orbital, as between the atoms. Most metals' empty p shells aren't projected on, so their neighbours' counts and shares take in part of that weight.", "The d shell of Ac is wide enough to take in part of the neighbours' states, so its weight in the filled states can be too high.", "The f shell of Ac is empty in the free atom, so its count is mixed in from other states, and its weight in the filled states depends much on the projection.", "These states are calculated without spin–orbit coupling, which would split I 5p.", "The remaining notes are on the crystal's structure and ground state.", "The gap of a halide in r²SCAN+rVV10 is typically 25 to 35% too narrow, by our tests.", "With spin–orbit coupling a gap in r²SCAN+rVV10 is usually too narrow, so it needn't be nearer the real one than the gap without."], "structure": {"cell": {"a": 10.285, "b": 16.261, "c": 6.397}, "sites": [["K", "2a", 0, 0, 0], ["Ac", "4j", 0, 0.2997, 0.5], ["I", "2c", 0.5, 0, 0.5], ["I", "4i", 0, 0.2709, 0], ["I", "8q", 0.1888, 0.1326, 0.5]], "relaxed_in": "r²SCAN+rVV10", "starting_structure": "a guess, made by putting other elements into a known structure and scaling its cell"}, "values": {"filled_shells": {"K 3p": {"electrons_per_atom": 6.0, "centre_eV": -14.34, "lower_mark_eV": -14.4, "upper_mark_eV": -14.3}, "Ac 6d": {"electrons_per_atom": 1.8, "centre_eV": null, "lower_mark_eV": null, "upper_mark_eV": -1.2}, "Ac 5f": {"electrons_per_atom": 0.5, "centre_eV": -2.3, "lower_mark_eV": -10.4, "upper_mark_eV": -0.8}, "I 5p": {"electrons_per_atom": 5.3, "centre_eV": -1.67, "lower_mark_eV": -2.8, "upper_mark_eV": -0.7}}, "shares_within_0.3_eV_of_the_valence_band_top_percent": {"I 5p": 93, "Ac 6d": 3, "Ac 5f": 2, "the rest": 2}, "shares_within_0.3_eV_of_the_conduction_band_bottom_percent": {"Ac 6d": 87, "I 5p": 3, "Ac 5f": 1, "the rest": 8}, "shares_of_the_highest_filled_state_percent": {"I 5p": 95, "Ac 6d": 2, "Ac 5f": 1, "the rest": 2}, "shares_of_the_lowest_empty_state_percent": {"Ac 6d": 89, "I 5p": 3, "the rest": 8}}, "ground_state": {"method": "r²SCAN+rVV10", "program": "our DFT code", "energy_above_hull_meV_per_atom": 143, "magnetic_order": "none"}, "notes_on_the_results": {"notes": ["Part of Ac 6d lies far down, among the s bands, which pull its lower mark down to −11.7 eV, and can pull its centre too, which comes out at −3.38 eV, so neither is given as a value.", "The highest energy at which K 3p holds most of the states is −14.32 eV, and the next band begins 2.05 eV above that."]}, "run_times": {"this_property": ["Our DFT code, r²SCAN+rVV10 single point with density of states (10 atoms, 36 k-points, 441-point k-mesh for the density of states): 50 s on 16 vCPUs (Intel Xeon)."]}}